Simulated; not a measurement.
{"material": "I-4 ZnGa₂S₄(100) on Pmc2₁ AlInN₂(010) [wurtzite (10-10)]", "family": "junctions of semiconductors and insulators", "design": {"substrate": "AlInN2", "film": "ZnGa2S4", "fit": 1}, "method": "One abrupt interface between two stoichiometric slabs in vacuum, at 0 K, with the film strained to the substrate. Indices are on the axes of each space group's standard setting. Each crystal was relaxed beforehand in r²SCAN+rVV10 in VASP. The learned potential PET-MAD ranked its faces and endings, and with D3 chose the arrangement, and but for magnetic metals and some other magnets set the film's thinning and inner displacements and each slab's far face, which DFT holds as they are. r²SCAN+rVV10 in our DFT code (PAW, 480 eV, dipole correction) relaxed up to 6 Å on each side of the interface, and the same atoms of each slab alone, for up to three pairs of endings. The values are those of the pair with the highest work of separation less the cost of its two cuts, which is the potential's less what the bare slabs gain in DFT. Band edges are those of the unstrained bulk crystals in HSE06, plus any spin–orbit shift from r²SCAN in VASP, lined up by the atoms' potentials in each slab's middle, and followed to the interface along any field there.", "check_against_measurements": {"summary": "The valence offsets were compared with published measurements on 103 pairs, whatever face was measured, and the conduction offsets on 40, many of them derived from measured gaps. They were 0.91 and 0.93 eV off (root mean square). Half of the valence offsets were within 0.38 eV, but 19 missed by over 1 eV, and the worst by 3.9 eV. Sorted afterwards, those with a face that is said to be made neutral by a partly filled plane, or with a warning of a field, did no better than predicting no change, and those with a gap of over 6 eV were about 1.2 eV off. The work and the dipole are unchecked. About a fifth of the library was added after this comparison: most of its magnets, ordered alloys and semimetals, every crystal of over 24 atoms, and those with Pr, Nd or a noble gas.", "properties": {"valence offset": {"bar": "missed, with a mean error in a change of 0.92 eV, against a bar of 0.35 and 1.76 for predicting no change", "least_change_taken_as_resolved": "0.95 eV"}, "conduction offset": {"bar": "missed, with a mean error in a change of 0.70 eV, against a bar of 0.35 and 1.42 for predicting no change", "least_change_taken_as_resolved": "0.95 eV"}}}, "known_limit": "Our DFT code often warns that a k-mesh, which is shifted off Γ, lacks the crystal's symmetry. For 107 bulk crystals with that warning, the HSE06 gaps were within 0.1 eV of VASP's. Its effect on the slabs is untested.", "warnings": ["Under this face, AlInN₂'s ordered cell has planes with unlike shares of In and Al, where a random alloy's are alike. So its bare levels and the values belong to this ordering and ending, and needn't be the alloy's.", "AlInN₂ is a small ordered cell, which stands for a crystal whose mixed atoms are usually disordered. Its gap and band edges may differ from a random one's by a few tenths of an eV.", "Nothing tests how far the two crystals would react in time, or whether this interface could be grown. Other faces, endings or oxygen contents can give very different values."], "caution": "Some of these results are doubtful; see the notes after them.", "substrate": {"formula": "AlInN2", "space_group": "Pmc2_1", "lattice_lengths_A": [3.288, 5.762, 5.368], "face": "(010)", "cells_in_the_ending": 1, "outer_planes_before_relaxing": "InN, AlN at 1.0 Å, AlN at 2.7 Å", "on_the_relaxed_bare_face": "each element's outermost atom lies at a depth of 0.0 Å for N, 0.1 Å for In and 0.8 Å for Al", "hse06_gap_eV": 2.51, "r2scan_rvv10_gap_without_spin_orbit_coupling_eV": 1.75, "spin_orbit_coupling_included": true, "bare_ionisation_energy_eV": 6.04, "bare_electron_affinity_eV": 3.53}, "film": {"formula": "ZnGa2S4", "space_group": "I-4", "lattice_lengths_A": [5.279, 5.279, 10.337], "face": "(100)", "cells_in_the_ending": 1, "outer_planes_before_relaxing": "S₂, ZnGa₂ at 1.4 Å, S₄ at 2.7 Å (the cut goes through a plane of S₄, and leaves it partly filled, with S₂)", "on_the_relaxed_bare_face": "each element's outermost atom lies at a depth of 0.0 Å for S, 1.2 Å for Ga and 1.8 Å for Zn", "note": "The lattice lengths are the unstrained crystal's, and the bare levels the strained film's.", "hse06_gap_eV": 3.57, "r2scan_rvv10_gap_without_spin_orbit_coupling_eV": 2.95, "spin_orbit_coupling_included": true, "bare_ionisation_energy_eV": 7.74, "bare_electron_affinity_eV": 4.16}, "fit": "1 cell of ZnGa₂S₄(100) on 3 of AlInN₂(010), with [010] along [001], in 53.0 Å² and 145 atoms; the film is strained by +1.7% and −4.6% in the plane and +2.0% along its normal", "values": {"valence_offset_eV": -0.11, "conduction_offset_eV": 0.94, "work_of_separation_J_per_m2": 0.91, "shortest_distance_across_A": 1.77, "interface_dipole_eV": 1.58, "alignment": "between types I and II, as the two valence edges are nearly level"}, "standard_errors": {}, "definitions": {"valence_offset_eV": "The film's valence edge less the substrate's.", "conduction_offset_eV": "The film's conduction edge less the substrate's.", "work_of_separation_J_per_m2": "The energy to part the interface into two relaxed slabs, with the film still strained.", "shortest_distance_across_A": "The shortest distance between an atom of the substrate and one of the film.", "interface_dipole_eV": "How far joining raises the film's levels against the substrate's, from where a common vacuum level puts them."}, "search": ["the learned potential PET-MAD, with D3's dispersion, relaxed 32 placings, and has a work of separation of 0.87 J/m² for this one", "AlInN₂ ends, before relaxing and in one cell of its face, in InN, AlN at 1.0 Å, AlN at 2.7 Å", "ZnGa₂S₄ ends, before relaxing and in one cell of its face, in S₂, ZnGa₂ at 1.4 Å, S₄ at 2.7 Å (the cut goes through a plane of S₄, and leaves it partly filled, with S₂)", "AlInN₂'s indices are on its ordered cell's axes, and its (010) is the (10-10) face of its parent wurtzite"], "other_endings": [], "bonding": "shortest distance across 1.77 Å (S–N, the film's atom first); contacts within 1.17 times their covalent radii and 0.7 Å of both atoms' shortest: S–N 1.9 per nm² at 1.77 Å, Ga–N 1.9 per nm² at 2.00 Å, S–In 3.8 per nm² at 2.55–2.59 Å, Ga–In 1.9 per nm² at 2.62 Å", "structure": {"cell_A": [[0.0, 5.368, 0.0], [-9.864, 0.0, 0.0], [0.0, 0.0, 56.0]], "symbols": "In N Al N N Al N In In N Al N N Al N In In N Al N N Al N In In N Al N N Al N In In N Al N N Al N In In N Al N N Al N In In N Al N N Al N In In N Al N N Al N In In N Al N N Al N In In N Al N N Al N In In N Al N N Al N In In N Al N N Al N In S S Zn Ga Ga S S S S Zn Ga Ga S S S S Zn Ga Ga S S S S Zn Ga Ga S S S S Zn Ga Ga S S S S Zn Ga Ga S S S S Zn Ga Ga S S", "substrate_atoms": 96, "positions_from_the_learned_potential_A": [[-6.58, 5.17, 7.48], [-6.58, 3.13, 7.32], [-4.93, 2.66, 8.1], [-4.93, 0.78, 8.34], [-4.93, 3.48, 9.87], [-4.93, 5.35, 10.08], [-6.58, 0.51, 10.9], [-6.58, 2.69, 10.96], [-6.58, 5.36, 12.99], [-6.58, 3.18, 13.07], [-4.93, 2.67, 13.94], [-4.93, 0.8, 14.09], [-4.93, 3.48, 15.63], [-4.93, 5.36, 15.79], [-6.58, 0.5, 16.65], [-6.58, 2.68, 16.73], [-6.58, 5.36, 18.76], [-6.58, 3.18, 18.84], [-4.93, 2.67, 19.7], [-4.93, 0.8, 19.85], [-4.93, 3.48, 21.4], [-4.93, 5.36, 21.55], [-6.58, 0.5, 22.41], [-6.58, 2.68, 22.49], [-6.56, 5.37, 24.49], [-6.58, 3.19, 24.59], [-4.96, 2.66, 25.47], [-4.96, 0.78, 25.63], [-4.99, 3.45, 27.2], [-4.91, 5.34, 27.37], [-6.58, 0.54, 28.28], [-6.57, 2.7, 28.5], [-3.29, 5.17, 7.48], [-3.29, 3.13, 7.32], [-1.64, 2.66, 8.1], [-1.65, 0.78, 8.34], [-1.65, 3.48, 9.87], [-1.64, 5.35, 10.08], [-3.29, 0.51, 10.9], [-3.29, 2.69, 10.96], [-3.29, 5.36, 12.99], [-3.29, 3.18, 13.07], [-1.64, 2.67, 13.94], [-1.64, 0.8, 14.09], [-1.64, 3.48, 15.63], [-1.64, 5.36, 15.79], [-3.29, 0.5, 16.65], [-3.29, 2.68, 16.73], [-3.29, 5.36, 18.76], [-3.29, 3.18, 18.84], [-1.64, 2.67, 19.7], [-1.64, 0.8, 19.85], [-1.64, 3.48, 21.4], [-1.64, 5.36, 21.55], [-3.29, 0.5, 22.41], [-3.29, 2.68, 22.49], [-3.3, 0.0, 24.53], [-3.31, 3.18, 24.59], [-1.63, 2.68, 25.39], [-1.61, 0.81, 25.6], [-1.66, 3.51, 27.05], [-1.73, 5.35, 27.3], [-3.3, 0.46, 28.12], [-3.29, 2.54, 28.07], [-0.0, 5.17, 7.48], [-0.0, 3.13, 7.32], [-8.22, 2.66, 8.1], [-8.22, 0.78, 8.34], [-8.22, 3.48, 9.87], [-8.22, 5.35, 10.08], [-0.0, 0.51, 10.9], [-0.0, 2.69, 10.96], [0.0, 5.36, 12.99], [0.0, 3.18, 13.07], [-8.22, 2.67, 13.94], [-8.22, 0.8, 14.09], [-8.22, 3.48, 15.63], [-8.22, 5.36, 15.79], [0.0, 0.5, 16.65], [0.0, 2.68, 16.73], [0.0, 5.36, 18.76], [0.0, 3.18, 18.84], [-8.22, 2.67, 19.7], [-8.22, 0.8, 19.85], [-8.22, 3.48, 21.4], [-8.22, 5.36, 21.55], [0.0, 0.5, 22.41], [0.0, 2.68, 22.49], [-9.86, 5.37, 24.5], [-9.84, 3.19, 24.58], [-8.2, 2.68, 25.45], [-8.21, 0.8, 25.59], [-8.17, 3.5, 27.17], [-8.13, 0.03, 27.26], [-9.79, 0.57, 28.16], [-0.03, 2.79, 28.15], [-1.8, 0.4, 48.68], [-8.96, 3.03, 48.58], [-2.52, 4.69, 46.92], [-8.24, 4.04, 46.82], [-0.5, 1.66, 47.47], [-6.5, 3.02, 45.84], [-4.21, 0.42, 45.8], [-9.14, 0.42, 45.84], [-1.55, 2.97, 45.81], [-7.8, 1.67, 44.42], [-2.88, 1.72, 44.46], [-5.35, 4.4, 44.43], [-1.59, 0.35, 43.16], [-9.12, 3.09, 43.11], [-4.19, 2.98, 43.09], [-6.51, 0.36, 43.02], [-2.89, 4.37, 41.76], [-7.83, 4.38, 41.75], [-0.43, 1.69, 41.75], [-6.52, 3.03, 40.46], [-4.19, 0.4, 40.42], [-9.13, 0.29, 40.39], [-1.59, 3.05, 40.35], [-7.83, 1.69, 39.07], [-2.89, 1.69, 39.06], [-5.36, 4.38, 39.06], [-1.59, 0.34, 37.77], [-9.13, 3.09, 37.72], [-4.2, 2.97, 37.7], [-6.52, 0.37, 37.66], [-2.89, 4.37, 36.37], [-7.83, 4.38, 36.37], [-0.43, 1.69, 36.36], [-6.53, 3.05, 35.04], [-4.32, 0.35, 35.06], [-9.07, 0.33, 35.01], [-1.62, 3.05, 34.98], [-7.82, 1.73, 33.59], [-3.04, 1.71, 33.82], [-5.48, 4.41, 33.57], [-1.55, 0.33, 32.78], [-8.9, 3.09, 32.17], [-4.27, 2.93, 32.31], [-6.46, 0.41, 32.09], [-2.55, 4.18, 31.58], [-6.94, 4.87, 29.94], [-0.29, 1.53, 31.36], [-9.42, 5.33, 29.77], [-1.73, 2.75, 30.08]], "relaxed_positions_A": [[-6.58, 5.17, 7.48], [-6.58, 3.13, 7.32], [-4.93, 2.66, 8.1], [-4.93, 0.78, 8.34], [-4.93, 3.48, 9.87], [-4.93, 5.35, 10.08], [-6.58, 0.51, 10.9], [-6.58, 2.69, 10.96], [-6.58, 5.36, 12.99], [-6.58, 3.18, 13.07], [-4.93, 2.67, 13.94], [-4.93, 0.8, 14.09], [-4.93, 3.48, 15.63], [-4.93, 5.36, 15.79], [-6.58, 0.5, 16.65], [-6.58, 2.68, 16.73], [-6.58, 5.36, 18.76], [-6.58, 3.18, 18.84], [-4.93, 2.67, 19.7], [-4.93, 0.8, 19.85], [-4.93, 3.48, 21.4], [-4.93, 5.36, 21.55], [-6.58, 0.5, 22.41], [-6.58, 2.68, 22.49], [-6.56, 5.37, 24.51], [-6.58, 3.2, 24.59], [-4.97, 2.67, 25.48], [-4.96, 0.78, 25.64], [-4.99, 3.46, 27.2], [-4.91, 5.35, 27.38], [-6.58, 0.55, 28.29], [-6.57, 2.71, 28.51], [-3.29, 5.17, 7.48], [-3.29, 3.13, 7.32], [-1.64, 2.66, 8.1], [-1.65, 0.78, 8.34], [-1.65, 3.48, 9.87], [-1.64, 5.35, 10.08], [-3.29, 0.51, 10.9], [-3.29, 2.69, 10.96], [-3.29, 5.36, 12.99], [-3.29, 3.18, 13.07], [-1.64, 2.67, 13.94], [-1.64, 0.8, 14.09], [-1.64, 3.48, 15.63], [-1.64, 5.36, 15.79], [-3.29, 0.5, 16.65], [-3.29, 2.68, 16.73], [-3.29, 5.36, 18.76], [-3.29, 3.18, 18.84], [-1.64, 2.67, 19.7], [-1.64, 0.8, 19.85], [-1.64, 3.48, 21.4], [-1.64, 5.36, 21.55], [-3.29, 0.5, 22.41], [-3.29, 2.68, 22.49], [-3.3, 0.01, 24.54], [-3.31, 3.18, 24.59], [-1.63, 2.69, 25.39], [-1.61, 0.82, 25.6], [-1.65, 3.52, 27.05], [-1.73, 5.36, 27.3], [-3.3, 0.46, 28.13], [-3.3, 2.55, 28.07], [-0.0, 5.17, 7.48], [-0.0, 3.13, 7.32], [-8.22, 2.66, 8.1], [-8.22, 0.78, 8.34], [-8.22, 3.48, 9.87], [-8.22, 5.35, 10.08], [-0.0, 0.51, 10.9], [-0.0, 2.69, 10.96], [0.0, 5.36, 12.99], [0.0, 3.18, 13.07], [-8.22, 2.67, 13.94], [-8.22, 0.8, 14.09], [-8.22, 3.48, 15.63], [-8.22, 5.36, 15.79], [0.0, 0.5, 16.65], [0.0, 2.68, 16.73], [0.0, 5.36, 18.76], [0.0, 3.18, 18.84], [-8.22, 2.67, 19.7], [-8.22, 0.8, 19.85], [-8.22, 3.48, 21.4], [-8.22, 5.36, 21.55], [0.0, 0.5, 22.41], [0.0, 2.68, 22.49], [-9.85, 5.37, 24.52], [-9.84, 3.19, 24.58], [-8.2, 2.69, 25.47], [-8.2, 0.82, 25.6], [-8.18, 3.51, 27.18], [-8.13, 0.03, 27.27], [-9.79, 0.59, 28.16], [-0.03, 2.8, 28.17], [-1.8, 0.38, 48.69], [-8.96, 3.01, 48.59], [-2.52, 4.67, 46.93], [-8.24, 4.03, 46.83], [-0.5, 1.65, 47.48], [-6.5, 3.01, 45.85], [-4.21, 0.41, 45.81], [-9.14, 0.41, 45.85], [-1.56, 2.95, 45.82], [-7.8, 1.65, 44.43], [-2.89, 1.71, 44.47], [-5.35, 4.38, 44.44], [-1.59, 0.33, 43.17], [-9.12, 3.08, 43.12], [-4.19, 2.97, 43.1], [-6.51, 0.35, 43.03], [-2.89, 4.36, 41.77], [-7.83, 4.37, 41.77], [-0.43, 1.68, 41.76], [-6.52, 3.01, 40.47], [-4.19, 0.39, 40.43], [-9.14, 0.28, 40.4], [-1.59, 3.04, 40.36], [-7.83, 1.68, 39.08], [-2.9, 1.68, 39.07], [-5.36, 4.36, 39.07], [-1.59, 0.33, 37.78], [-9.13, 3.07, 37.74], [-4.2, 2.96, 37.71], [-6.52, 0.35, 37.67], [-2.89, 4.36, 36.38], [-7.83, 4.37, 36.38], [-0.43, 1.68, 36.38], [-6.53, 3.03, 35.06], [-4.32, 0.34, 35.07], [-9.08, 0.31, 35.02], [-1.61, 3.04, 34.99], [-7.82, 1.72, 33.6], [-3.03, 1.7, 33.83], [-5.47, 4.39, 33.58], [-1.54, 0.3, 32.81], [-8.9, 3.07, 32.15], [-4.26, 2.91, 32.33], [-6.47, 0.39, 32.1], [-2.55, 4.18, 31.58], [-6.93, 4.87, 29.95], [-0.29, 1.49, 31.37], [-9.45, 5.29, 29.77], [-1.76, 2.71, 30.1]], "largest_force_eV_per_A": 0.049}, "notes_on_the_results": {"warnings": ["ZnGa₂S₄'s bare levels, and so the dipole, are those of its partly filled plane, and may be far from a real surface's. So may the line-up, where the crystals hardly bond.", "The joined cell has rearranged, moving an atom of Ga in ZnGa₂S₄ by 1.5 Å, and another search could end elsewhere."]}, "run_times": ["structure search with the learned potential PET-MAD and D3 (145 atoms): 297 s on 16 vCPUs (AMD EPYC).", "r²SCAN+rVV10 potentials and edges of a bulk crystal in our DFT code, 2 runs (7 to 8 atoms): 5 s each on 16 vCPUs (AMD EPYC).", "HSE06 band edges of a bulk crystal in our DFT code, 2 runs (7 to 8 atoms): 9 to 12 s each on 16 vCPUs (AMD EPYC).", "r²SCAN+rVV10 relaxation of a slab in our DFT code, 3 runs (49 to 145 atoms): 59 to 275 s each on 16 vCPUs (AMD EPYC).", "r²SCAN+rVV10 single point of a slab in our DFT code, 3 runs (49 to 145 atoms): 21 to 119 s each on 16 vCPUs (AMD EPYC)."]}